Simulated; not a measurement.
{"formula": "Y2PtAg", "space_group": "P2_1/m", "property": "Bader charges", "method": {"name": "r²SCAN, with Bader's analysis of the density", "program": "our DFT code", "known_error": "In our tests on over 100 crystals, our DFT code's and VASP's mean charges of an element differed by 0.01 e in the median, and by about 0.3 e at most, in perchlorates, where our DFT code's match a calculation with all the electrons."}, "notes": ["A Bader charge is not an oxidation state: in a salt it's usually smaller, and in an alloy it also counts how the atoms share the space.", "Our own script averages the atoms' charges, and gives any maximum of the density on a bond between two like atoms of a non-metal or metalloid to those atoms.", "Electrons between the atoms, as in an electride, count as an atom's unless the density has a maximum there.", "The values leave out spin–orbit coupling."], "caution": "The crystal's structure or ground state is in some doubt; see the notes after the results.", "values": {"mean_charges_e": {"Y": 1.68, "Pt": -2.12, "Ag": -1.25}, "mean_basin_volumes_Å3": {"Y": 16.3, "Pt": 32.4, "Ag": 27.9}}, "structure": {"cell": {"a": 5.708, "b": 4.599, "c": 7.547, "beta": 110.23}, "sites": [["Y", "2e", 0.2137, 0.25, 0.4359], ["Y", "2e", 0.2367, 0.25, 0.9247], ["Pt", "2e", 0.6619, 0.25, 0.2917], ["Ag", "2e", 0.6777, 0.25, 0.7906]], "relaxed_in": "r²SCAN", "starting_structure": "a guess, made by putting other elements into another crystal's structure, and relaxing or resizing it with learned potentials"}, "ground_state": {"method": "r²SCAN", "program": "our DFT code", "energy_above_hull_meV_per_atom": 0, "magnetic_order": "none"}, "notes_on_the_results": {"notes": ["The remaining notes are on the crystal's structure and ground state.", "Learned potentials relaxed some other structures of this formula and put them higher, and DFT didn't calculate them, so one may still be lower."]}, "run_times": {"this_property": ["Our DFT code, r²SCAN single point with Bader charges (8 atoms, 490 k-points): 13 s on 16 vCPUs (AMD EPYC)."]}}